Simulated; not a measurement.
{"series": "Two layers of PtSe₂, antiparallel", "what_changes": "the vertical field", "about": "These values are gathered from the members' own records, and the series may have further members that aren't given here. A pair of members is compared in the methods that have both. The methods disagree on it if two put it in opposite orders, each by more than any stated margin, and it's otherwise too close to tell if one is within that margin. Signs are counted likewise. A percentage is null where the mean size is within the margin. Agreement between methods doesn't show that they're right.", "quantities": [{"quantity": "the gap in the first hollow (AbC AcB), in eV", "methods_and_checks": ["Plane-wave PAW DFT in VASP, for free-standing layers with static nuclei, each in its method's own structure. Any values in HSE06 or the RPA are instead single points on the r²SCAN+rVV10 structures. Each layer's type of structure is assumed, and it may never have been made in that form. A stacking's letters are its planes' sites from the bottom, with capitals for the anions and a space between layers. A step is the electrostatic potential in the vacuum above less that below. The response to a field wasn't checked against measurements. The atoms are held."], "members": [{"member": "−2 V/nm", "r²SCAN+rVV10": 0.835, "LDA": 0.386, "HSE06": 1.207}, {"member": "−1 V/nm", "r²SCAN+rVV10": 0.843, "LDA": 0.389}, {"member": "−0.4 V/nm", "r²SCAN+rVV10": 0.847, "LDA": 0.391}, {"member": "0 V/nm", "r²SCAN+rVV10": 0.848, "LDA": 0.392, "HSE06": 1.224}, {"member": "+0.4 V/nm", "r²SCAN+rVV10": 0.85, "LDA": 0.393}, {"member": "+1 V/nm", "r²SCAN+rVV10": 0.851, "LDA": 0.394}, {"member": "+2 V/nm", "r²SCAN+rVV10": 0.851, "LDA": 0.395, "HSE06": 1.226}], "agreement": {"margin": 0.003, "all methods": {"on_each_member's_sign": {"agree": 7, "disagree": 0}, "on_each_pair's_order": {"agree": 9, "disagree": 0, "too_close_to_tell": 12}}, "LDA against r²SCAN+rVV10": {"on_each_member's_sign": {"agree": 7, "disagree": 0}, "on_each_pair's_order": {"agree": 9, "disagree": 0, "too_close_to_tell": 12}, "mean_difference": -0.455, "mean_absolute_difference_as_percent_of_the_mean_size": 53.8, "mean_absolute_difference_in_changes_between_members_as_percent_of_their_mean_size": 44.8}, "HSE06 against r²SCAN+rVV10": {"on_each_member's_sign": {"agree": 3, "disagree": 0}, "on_each_pair's_order": {"disagree": 0}, "mean_difference": 0.374, "mean_absolute_difference_as_percent_of_the_mean_size": 44.3, "mean_absolute_difference_in_changes_between_members_as_percent_of_their_mean_size": 25.0}}}, {"quantity": "the energy of the bridge over the first hollow (AbC AcB), in meV per cell"}]}